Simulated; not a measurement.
{"film": "amorphous In–Ga–Zn oxide (In:Ga:Zn = 4:1:1)", "defect": "one F in place of an O", "series": "F atoms in place of O in amorphous In–Ga–Zn oxide (In:Ga:Zn = 4:1:1), from site to site", "method": "Plane-wave PAW DFT in our DFT code, at the one k-point (¼, ¼, ¼) and at the film's own fixed lattice. r²SCAN found the structures, with the middle of a smooth cutoff at 330 eV in the searches and then at 540 eV. HSE06, DD-PBE0 and HISS are single points at those structures, at 510 eV. DD-PBE0 has 1/ε∞ = 0.257 of exact exchange, by the film's calculated ε∞, and HISS is a double range-separated hybrid. An even number of electrons was relaxed without spin, and then tested for a lower magnetic state in r²SCAN, but not in the hybrids. \"HSE06, relaxed\" is no single point, but has each structure converged again in HSE06. At each charge DFT relaxed starting structures about the site. Where a first round of those gave a form of the wanted sort, with an even number of electrons, a learned potential proposed more. The lowest form of that sort was taken, which needn't be the lowest in the cell. Where hops were searched, it then settled, step by step, into any lower minimum that it reaches with its charge kept, either over less than 0.2 eV or, if that minimum is no hop away, by a way no higher than its lowest hop. The film wasn't annealed about it. At +1 it's the ion F⁻ at the chosen O's site, or within 2.5 Å of it. At −1, r²SCAN searched for a form that traps two further electrons on metals, of which one lies within 4.2 Å of that site or of the ion. Where there is none, or the level (+1/−1) lies over the conduction edge, it's a shallow donor as far as this search shows, and any such trap is at most metastable. Its starts had the ion at or beside its site, so that form and level are for an ion that has had no time to diffuse away. Parting into a neutral vacancy and a distant ion is often lower, and is estimated apart, where both were calculated. That adds the vacancy's formation energy to that of the added ion that is its cell's lowest in r²SCAN, with no interaction or barrier. Charge 0 wasn't searched, since all three traps of one electron that we tested gave it to the band in a larger cell. A hop moves the defect by over 1.5 Å, or changes which anions are bonded to each other. It keeps its charge all the way, and in r²SCAN has a barrier back of at least 0.15 eV. Ways on which the charge leaves for a band weren't aimed at, and don't count. A move of under 2.5 Å counts only if the ion both loses a metal and gains one. Changing places with an O was hardly searched. A hop may only cross the void that it's in, and leaving that can take several times as much, so the lowest doesn't show how mobile it is. Its hops were aimed at places between the film's atoms. Most leave its own site vacant, though an O may move in. Those by way of a second vacancy, which may be far lower, weren't searched. A hop's barrier is r²SCAN's highest saddle over the start, with no zero-point energy or correction for images. Where it has several, those within 0.1 eV of that one were tested too, and some lower ones, as where its prefactor is large. Its rate adds the waiting time over any of them that lengthens the wait by a quarter or more in some method. An untested one may still be the slowest. A rate is along that one way, and counts no time in any minimum but the start. A hop's end may fall further. A single hop may be undone, so these aren't the activation energies of diffusion. Climbing-image nudged elastic bands (NEBs) ran towards the likeliest neighbouring minima. A saddle was sought at each hump, and any that converged was relaxed down both sides, until saddles, or NEBs with no hump, joined the two ends, or a few rounds had run. The lowest hops found are given, with each sort of end in turn. Rates are from harmonic transition-state theory with quantum modes and no thermal expansion, times Skodje and Truhlar's tunnelling factor for a parabolic barrier. A prefactor is one saddle's rate divided by exp(−barrier/kT), so it includes the zero-point energy, which the barrier leaves out. Every method's rate has r²SCAN's prefactor, in which any other mode within 15 cm⁻¹ of zero counts as 15. The modes are the whole cell's, at the lower cutoff. Structures and charges are r²SCAN's. A way that was still unjoined after a few rounds of NEBs was dropped, unless those put it under every joined hop, in which case more were run. In, Ga and Zn count as bonded to O, F or N within 2.65, 2.35 and 2.5 Å, and to Cl within 0.35 more. Two anions are bonded within 2.1 Å, or 2.3 with Cl. A metal's count of O leaves out an added O₂. Its bond to O is broken or made if it passes that length by 0.15 Å on both sides.", "film's_making": "The film is modelled by 7 cubic, periodic and stoichiometric cells of 174 atoms, with no surface and no hydrogen of their own. A learned potential cooled each from a melt, at 10 K/ps from 1,900 to 700 K, at no pressure. 1 more of this film's cells was dropped for beginning to crystallise. r²SCAN relaxed the cells to zero pressure, though a cube keeps a shear stress of about 1 GPa, and aged them: it put a vacancy (neutral, and +2) or a proton at each O, or a hydride beside each metal atom, relaxed, undid that and relaxed again, and kept any form that was over 0.04 eV lower with no O–O or metal–metal bond. A wider search can still find lower ones. A sputtered or ALD film isn't made so, and its structure may differ.", "known_errors": "At 14 sites of seven such defects in two compositions, r²SCAN's search was repeated with about twice the starts and paths. Two, of F and Cl in an O's place, found lower starts and hadn't ended. Of the others' 14 lowest barriers, eight stayed within 0.05 eV, and six fell, by 3 to 23%, so a lower hop is often missed. Converged again in cells four times as large, in r²SCAN at the lower cutoff, 13 barriers moved by 0.06 eV (root mean square; 4% of their mean), and one of them by about 20%. Another, which moves 26 atoms, didn't converge there. At the same structures, 94 r²SCAN barriers, none of them O₂'s, differed in VASP by 0.05 eV (root mean square; 4% of their mean), and the oxide ion's by 9%. Against the RPA at the same structures, 131 barriers of F, Cl, N₂ and the oxide ion differed by 8% in r²SCAN, 4% in HSE06, 5% in DD-PBE0 and 14% in HISS (root mean squares, over their mean of 1.3 eV). These defects' prefactors weren't tested, and nor was the harmonic approximation.", "lab_check": "We know of no measured barrier or rate that is surely this defect's, so these values are unchecked.", "cell": {"atoms": "In48 Ga12 Zn12 O102", "side_Å": 13.05, "film's_density_g/cm³": 6.37}, "site": "cell 4, site 168 (In2GaZn), an O that was chosen at random, apart from its cell's others", "charges": [{"charge": "+1", "start": {"it_is": "a fluoride ion", "its_anions": [{"atom": "F", "its_metals_(and_how_many_O_each_has)": "In at 2.18 Å (4 O), Zn at 2.21 Å (5 O), Ga at 2.27 Å (4 O), In at 2.42 Å (5 O)", "Bader_charge_e": -0.81}]}, "search": "18 relaxations at neighbouring places, 17 NEBs and 17 saddles, some of which may be the same", "hops": [{"hop": "F moves to another place", "its_move_Å": 3.22, "its_metals": {"kept": "In", "lost": "InGaZn", "gained": "In2"}, "from_its_site_at_the_start_and_the_end_Å": [0.3, 3.2], "an_O_ends_within_1_Å_of_where_it_was": false, "saddles_on_the_way": 1, "film's_change": {"furthest_move": "F by 3.22 Å", "move_over_0.5_Å": "1 F, 5 O, 1 In and 1 Zn", "bonds_broken": "4 In–O and 1 Zn–O", "bonds_made": "4 In–O and 3 Zn–O"}, "saddle": {"its_unstable_mode_moves_most": "F", "its_anions": [{"atom": "F", "its_metals_(and_how_many_O_each_has)": "In at 2.16 Å (4 O), In at 2.22 Å (5 O)", "Bader_charge_e": -0.79}], "atoms_within_3.5_Å_of_the_moving_F_xyz": "F 0.00 0.00 0.00; In 0.68 1.57 -1.32; In 1.24 -1.34 1.26; O -1.79 -1.72 0.83; O 0.97 -2.18 -1.08; O 2.14 1.56 0.14; In -1.02 -2.13 -1.33; O 0.08 -0.70 2.89; O -2.63 1.41 -0.06; O -0.67 1.03 -2.87; Ga -1.51 2.65 0.89; O -0.32 3.16 -0.54; In -3.16 -0.09 1.35; Zn 3.44 0.27 -0.28; In 0.00 1.34 3.21", "imaginary_wavenumber_cm⁻¹": 75}, "end": {"it_is": "a fluoride ion", "its_anions": [{"atom": "F", "its_metals_(and_how_many_O_each_has)": "In at 2.17 Å (4 O), In at 2.32 Å (5 O), In at 2.50 Å (5 O)", "Bader_charge_e": -0.8}]}, "end_over_the_start_eV": {"r²SCAN": 0.42, "HSE06": 0.42, "DD-PBE0": 0.42, "HISS": 0.42}, "barrier_eV": {"r²SCAN": 0.8, "HSE06": 0.8, "DD-PBE0": 0.8, "HISS": 0.79, "HSE06, relaxed": 0.79}, "barrier's_range_across_methods": {"eV": 0.02, "percent_of_their_mean": 2}, "zero-point_change_eV": 0.01, "rates": {"100 °C": {"prefactor_THz": 0.87, "log10_of_the_rate_per_second": {"r²SCAN": 1.1, "HSE06": 1.1, "DD-PBE0": 1.1, "HISS": 1.3, "HSE06, relaxed": 1.3}, "range_in_decades": 0.2}, "250 °C": {"prefactor_THz": 0.95, "log10_of_the_rate_per_second": {"r²SCAN": 4.3, "HSE06": 4.3, "DD-PBE0": 4.3, "HISS": 4.4, "HSE06, relaxed": 4.4}, "range_in_decades": 0.2}, "400 °C": {"prefactor_THz": 0.99, "log10_of_the_rate_per_second": {"r²SCAN": 6.0, "HSE06": 6.0, "DD-PBE0": 6.0, "HISS": 6.1, "HSE06, relaxed": 6.1}, "range_in_decades": 0.1}}, "notes": ["At the end, relaxing in HSE06 led to another structure, with a move of 0.6 Å, so that has no value."]}], "barriers_of_the_other_hops_that_were_found,_in_r²SCAN_at_the_lower_cutoff_eV": [1.12, 1.96, 2.26, 2.51], "notes": ["r²SCAN's search also met a minimum 0.68 eV under the start, with the defect 3.1 Å away and 5 of the atoms moved by over 0.5 Å."]}], "note_on_the_runs": "A run of rough relaxations has up to four, with the time of all and the steps of the longest.", "run_times": ["rough r²SCAN relaxations of a search, in our DFT code, 5 runs (174 atoms): 779 to 1,740 s each on 4 vCPUs (Intel Xeon).", "rough r²SCAN bands, with their saddles and descents, in our DFT code, 17 runs (174 atoms): 346 to 7,475 s each on 4 vCPUs (AMD EPYC, Intel Xeon).", "r²SCAN saddle search and single point, in our DFT code (174 atoms): 469 s on 8 vCPUs (Intel Xeon).", "single points in HSE06, DD-PBE0, HISS, with the search for lower states, in our DFT code, 2 runs (174 atoms): 44 to 73 s each on one H100.", "HSE06 saddle search and single point, in our DFT code (174 atoms): 32 s on one H100.", "r²SCAN relaxation and single point, in our DFT code (174 atoms): 644 s on 8 vCPUs (Intel Xeon).", "HSE06 relaxation and single point, in our DFT code (174 atoms): 26 s on one H100.", "the whole cell's rough r²SCAN force constants, by finite differences, in our DFT code, 2 runs (174 atoms): 224 to 252 s each on one H100."]}